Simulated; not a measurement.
{"formula": "Cu3Al2(SeO3)6", "space_group": "P2_1/c", "property": "magnetic ground state among collinear orders", "method": {"name": "r²SCAN", "program": "dft", "known_error": "On insulators without a U in our tests, it told rightly whether a magnet has a net moment or is an antiferromagnet in 124 of 135, missed measured ordered moments by 0.4 μB on average, and gave an order to 9 of 22 that really have none. Its competing phases and elements may have used any of our builds. Put on one zero, their energies agreed within 0.13 meV per atom in nine of ten, but about one magnetic run in fifty ended in another state."}, "notes": ["The moments are spins alone, and a site's is that within a sphere whose radius is about 0.4 of its atom's shortest bond.", "A label such as Cu1 counts that element's sites, in the structure's order."], "caution": "Some of these results are doubtful; see the notes after them.", "structure": {"cell": {"a": 12.123, "b": 8.118, "c": 7.57, "beta": 95.97}, "sites": [["Cu", "2a", 0, 0, 0], ["Cu", "4e", 0.1225, 0.1218, 0.3695], ["Al", "4e", 0.3256, 0.5054, 0.1357], ["Se", "4e", 0.1081, 0.6883, 0.1893], ["Se", "4e", 0.2901, 0.0985, 0.0512], ["Se", "4e", 0.4567, 0.7015, 0.8703], ["O", "4e", 0.0003, 0.2353, 0.9593], ["O", "4e", 0.0172, 0.5334, 0.2443], ["O", "4e", 0.1797, 0.0318, 0.1514], ["O", "4e", 0.1817, 0.594, 0.0409], ["O", "4e", 0.2502, 0.0242, 0.8455], ["O", "4e", 0.2533, 0.1943, 0.5181], ["O", "4e", 0.3689, 0.7226, 0.1999], ["O", "4e", 0.3835, 0.5317, 0.9192], ["O", "4e", 0.4454, 0.1103, 0.7464]], "relaxed_in": "r²SCAN", "starting_structure": "a guess, made by putting other elements into another crystal's structure, and relaxing or resizing it with learned potentials"}, "values": {"magnetic_order": "antiferromagnetic", "kind_of_order_is_decided_in_this_method": true, "net_moment_μB_per_formula_unit": 0.0, "site_moments_μB": {"Cu1": [0.67, -0.67], "Cu2": [0.66, -0.66], "O2": [0.13, -0.13], "O3": [0.05, -0.05], "O6": [0.05, -0.05]}, "list_of_orders": [{"order": "the ground state's order (spins opposed in none of the Cu1–Cu2 pairs at 3.20 Å, all at 3.59 Å and none of the Cu2–Cu2 pairs at 9.37 Å)", "energy_meV_per_magnetic_atom": -19.8}, {"order": "spins opposed in none of the Cu1–Cu2 pairs at 3.20 Å, all at 3.59 Å and all of the Cu2–Cu2 pairs at 9.37 Å", "energy_meV_per_magnetic_atom": -19.8}, {"order": "spins opposed in 1/4 of the Cu1–Cu2 pairs at 3.20 Å, 3/4 at 3.59 Å and half of the Cu2–Cu2 pairs at 9.37 Å", "energy_meV_per_magnetic_atom": -14.6}, {"order": "spins opposed in all of the Cu1–Cu2 pairs at 3.20 Å, all at 3.59 Å and all of the Cu2–Cu2 pairs at 9.37 Å", "energy_meV_per_magnetic_atom": -8.8}, {"order": "parallel spins", "energy_meV_per_magnetic_atom": 0}]}, "ground_state": {"method": "r²SCAN", "program": "dft", "energy_above_hull_meV_per_atom": 0}, "notes_on_the_results": {"notes": ["By their coarse meshes of k-points, the list's energies can be several meV off.", "Spins are parallel out to 3.18 Å, and opposed in all of the Cu1–Cu2 pairs at 3.59 Å and in none of the Cu2–Cu2 pairs at 4.23 Å. The spins form alternating (001) layers, 1.0 to 1.8 Å apart.", "This is the lowest state found from 21 collinear starts. The list's distances and energies, per Cu, are from rougher runs with fewer k-points, on the structure relaxed from parallel spins. With the two compared states relaxed and with the full k-points, this state lies 21 meV per Cu below parallel spins. The list leaves out further states, from −14.1 up.", "Without a U, the gap in r²SCAN of a compound with moments on an open d shell can be several times too narrow."]}}